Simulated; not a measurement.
{"material": "P6₃/mmc Na₃Sb(10-11) on P-31m CaSb₂O₆(10-12)", "family": "junctions of semiconductors and insulators", "design": {"substrate": "CaSb2O6", "film": "Na3Sb", "fit": 1}, "method": "One abrupt interface between two stoichiometric slabs in vacuum, at 0 K, with the film strained to the substrate. Indices are on the axes of each space group's standard setting. Each crystal was relaxed beforehand in r²SCAN+rVV10 in VASP. The learned potential PET-MAD ranked its faces and endings, and with D3 chose the arrangement, and but for magnetic metals and some other magnets set the film's thinning and inner displacements and each slab's far face, which DFT holds as they are. r²SCAN+rVV10 in our DFT code (PAW, 480 eV, dipole correction) relaxed up to 6 Å on each side of the interface, and the same atoms of each slab alone, for up to three pairs of endings. The values are those of the pair with the highest work of separation less the cost of its two cuts, which is the potential's less what the bare slabs gain in DFT. Band edges are those of the unstrained bulk crystals in HSE06, plus any spin–orbit shift from r²SCAN in VASP, lined up by the atoms' potentials in each slab's middle, and followed to the interface along any field there.", "check_against_measurements": {"summary": "The valence offsets were compared with published measurements on 103 pairs, whatever face was measured, and the conduction offsets on 40, many of them derived from measured gaps. They were 0.91 and 0.93 eV off (root mean square). Half of the valence offsets were within 0.38 eV, but 19 missed by over 1 eV, and the worst by 3.9 eV. Sorted afterwards, those with a face that is said to be made neutral by a partly filled plane, or with a warning of a field, did no better than predicting no change, and those with a gap of over 6 eV were about 1.2 eV off. The work and the dipole are unchecked. About a fifth of the library was added after this comparison: most of its magnets, ordered alloys and semimetals, every crystal of over 24 atoms, and those with Pr, Nd or a noble gas.", "properties": {"valence offset": {"bar": "missed, with a mean error in a change of 0.92 eV, against a bar of 0.35 and 1.76 for predicting no change", "least_change_taken_as_resolved": "0.95 eV"}, "conduction offset": {"bar": "missed, with a mean error in a change of 0.70 eV, against a bar of 0.35 and 1.42 for predicting no change", "least_change_taken_as_resolved": "0.95 eV"}}}, "warnings": ["Nothing tests how far the two crystals would react in time, or whether this interface could be grown. Other faces, endings or oxygen contents can give very different values."], "caution": "Some of these results are doubtful; see the notes after them.", "substrate": {"formula": "CaSb2O6", "space_group": "P-31m", "lattice_lengths_A": [5.253, 5.253, 4.989], "face": "(10-12)", "cells_in_the_ending": 1, "outer_planes_before_relaxing": "SbO, O₂ at 0.7 Å, CaO at 1.0 Å, O at 1.4 Å (the cut goes through a plane of SbO₂, and leaves it partly filled, with SbO)", "on_the_relaxed_bare_face": "each element's outermost atom lies at a depth of 0.0 Å for O, 0.8 Å for Sb and 1.2 Å for Ca", "hse06_gap_eV": 4.8, "r2scan_rvv10_gap_without_spin_orbit_coupling_eV": 3.64, "spin_orbit_coupling_included": true, "bare_ionisation_energy_eV": 8.83, "bare_electron_affinity_eV": 4.03}, "film": {"formula": "Na3Sb", "space_group": "P6_3/mmc", "lattice_lengths_A": [5.298, 5.298, 9.427], "face": "(10-11)", "cells_in_the_ending": 1, "outer_planes_before_relaxing": "Na, Na₂ at 0.7 Å, Sb at 1.4 Å, Sb at 2.1 Å", "on_the_relaxed_bare_face": "each element's outermost atom lies at a depth of 0.0 Å for Na and 1.1 Å for Sb", "note": "The lattice lengths are the unstrained crystal's, and the bare levels the strained film's.", "hse06_gap_eV": 0.89, "r2scan_rvv10_gap_without_spin_orbit_coupling_eV": 0.99, "spin_orbit_coupling_included": true, "bare_ionisation_energy_eV": 3.0, "bare_electron_affinity_eV": 2.11}, "fit": "2 cells of Na₃Sb(10-11) on 2 of CaSb₂O₆(10-12), with [1-210] along [1-210], in 109.0 Å² and 258 atoms; the film is strained by −0.9% and −1.0% in the plane and +0.7% along its normal", "values": {"valence_offset_eV": 4.54, "conduction_offset_eV": 0.63, "work_of_separation_J_per_m2": 1.38, "shortest_distance_across_A": 2.2, "interface_dipole_eV": -1.29, "alignment": "staggered (type II), with the lower conduction edge in CaSb₂O₆ and the higher valence edge in Na₃Sb"}, "standard_errors": {"valence_offset_eV": 0.2, "conduction_offset_eV": 0.2, "interface_dipole_eV": 0.2, "shortest_distance_across_A": 0.01}, "definitions": {"valence_offset_eV": "The film's valence edge less the substrate's.", "conduction_offset_eV": "The film's conduction edge less the substrate's.", "work_of_separation_J_per_m2": "The energy to part the interface into two relaxed slabs, with the film still strained.", "shortest_distance_across_A": "The shortest distance between an atom of the substrate and one of the film.", "interface_dipole_eV": "How far joining raises the film's levels against the substrate's, from where a common vacuum level puts them.", "standard_errors": "Rough allowances for tied endings, a field in a slab, charge in r²SCAN's bands or a semimetal's gap on the k-mesh. They aren't statistical, and leave out the method's own error."}, "search": ["the learned potential PET-MAD, with D3's dispersion, relaxed 32 placings of 2 pairs of endings, and has a work of separation of 1.60 J/m² for this one", "CaSb₂O₆ ends, before relaxing and in one cell of its face, in SbO, O₂ at 0.7 Å, CaO at 1.0 Å, O at 1.4 Å (the cut goes through a plane of SbO₂, and leaves it partly filled, with SbO)", "Na₃Sb ends, before relaxing and in one cell of its face, in Na, Na₂ at 0.7 Å, Sb at 1.4 Å, Sb at 2.1 Å"], "other_endings": ["in the same DFT with Na₃Sb ending in Na, Na₂ at 1.4 Å, Sb at 2.1 Å, Sb at 2.7 Å, which ranks 0.02 J/m² behind: valence offset +4.52 eV, conduction offset +0.61 eV, dipole −1.32 eV and work of separation 1.38 J/m², with a bare ionisation energy of 2.99 eV for Na₃Sb and Na–O nearest across (its joined cell's furthest atom, of Na, moved 1.57 Å; less sure, for charge in r²SCAN's own bands, a rearranged joined cell and a rearranged bare slab)", "another pair of endings ties with the first, in this ranking or in the potential's alone, so its values could have come first"], "bonding": "shortest distance across 2.20 Å (Na–O, the film's atom first); contacts within 1.17 times their covalent radii and 0.7 Å of both atoms' shortest: Na–O 14.7 per nm² at 2.20–2.59 Å, Sb–Sb 1.8 per nm² at 2.79–2.82 Å, Na–Ca 0.9 per nm² at 3.61 Å", "structure": {"cell_A": [[5.253, 0.0, 0.0], [0.0, 20.753, 0.0], [0.0, 0.0, 57.6]], "symbols": "O Sb O O Ca O O Sb O O Sb O O Ca O O Sb O O Sb O O Ca O O Sb O O Sb O O Ca O O Sb O O Sb O O Ca O O Sb O O Sb O O Ca O O Sb O O Sb O O Ca O O Sb O O Sb O O Ca O O Sb O O Sb O O Ca O O Sb O O Sb O O Ca O O Sb O O Sb O O Ca O O Sb O O Sb O O Ca O O Sb O O Sb O O Ca O O Sb O O Sb O O Ca O O Sb O O Sb O O Ca O O Sb O O Sb O O Ca O O Sb O O Sb O O Ca O O Sb O O Sb O O Ca O O Sb O Na Na Na Sb Sb Na Na Na Na Na Na Sb Sb Na Na Na Na Na Na Sb Sb Na Na Na Na Na Na Sb Sb Na Na Na Na Na Na Sb Sb Na Na Na Na Na Na Sb Sb Na Na Na Na Na Na Sb Sb Na Na Na Na Na Na Sb Sb Na Na Na Na Na Na Sb Sb Na Na Na Na Na Na Sb Sb Na Na Na Na Na Na Sb Sb Na Na Na Na Na Na Sb Sb Na Na Na", "substrate_atoms": 162, "positions_from_the_learned_potential_A": [[0.46, 4.65, 6.95], [0.31, 2.86, 7.72], [4.8, 1.28, 7.12], [3.6, 6.51, 7.73], [5.19, 9.67, 8.14], [1.99, 2.41, 8.33], [0.93, 7.49, 8.28], [5.2, 5.73, 8.57], [4.58, 3.85, 9.1], [3.24, 9.0, 9.14], [2.6, 7.09, 9.32], [1.62, 5.38, 9.62], [0.94, 0.02, 10.04], [2.64, 3.29, 10.24], [4.27, 6.44, 10.23], [3.6, 1.06, 10.61], [2.62, 9.73, 10.9], [1.91, 7.88, 11.04], [0.7, 2.53, 11.44], [5.24, 0.68, 11.67], [4.28, 9.32, 11.92], [3.61, 4.02, 12.24], [5.24, 7.16, 12.32], [1.66, 0.02, 12.54], [0.97, 5.05, 12.81], [5.25, 3.34, 13.11], [4.56, 1.48, 13.34], [3.32, 6.52, 13.61], [2.63, 4.67, 13.84], [1.66, 2.95, 14.15], [0.97, 7.99, 14.42], [2.63, 0.81, 14.57], [4.29, 4.01, 14.72], [3.59, 9.04, 15.0], [2.63, 7.33, 15.3], [1.93, 5.47, 15.53], [0.69, 0.13, 15.8], [0.0, 8.66, 16.03], [4.29, 6.94, 16.33], [3.59, 1.6, 16.61], [5.25, 4.8, 16.76], [1.66, 7.99, 16.91], [0.97, 2.66, 17.18], [5.25, 0.94, 17.49], [4.56, 9.46, 17.72], [3.32, 4.12, 17.99], [2.63, 2.27, 18.22], [1.66, 0.55, 18.52], [0.97, 5.59, 18.79], [2.63, 8.79, 18.95], [4.29, 1.61, 19.1], [3.59, 6.64, 19.37], [2.63, 4.93, 19.68], [1.93, 3.07, 19.9], [0.69, 8.11, 20.18], [0.0, 6.26, 20.4], [4.29, 4.54, 20.71], [3.57, 9.58, 20.98], [0.01, 2.44, 21.08], [1.67, 5.61, 21.31], [0.94, 0.29, 21.59], [5.23, 8.91, 21.84], [4.56, 7.06, 22.11], [3.32, 1.77, 22.36], [2.6, 10.26, 22.56], [1.62, 8.56, 22.94], [0.95, 3.27, 23.26], [2.66, 6.45, 23.35], [4.23, 9.55, 23.46], [3.62, 4.32, 23.91], [2.65, 2.58, 24.03], [2.04, 0.67, 24.3], [0.85, 5.75, 24.86], [0.04, 3.89, 24.95], [4.3, 2.12, 25.1], [3.56, 6.98, 25.55], [0.09, 0.09, 25.24], [1.72, 3.1, 25.71], [0.5, 8.66, 26.29], [5.24, 6.78, 26.42], [4.6, 4.44, 26.68], [0.46, 15.03, 6.95], [0.31, 13.23, 7.72], [4.8, 11.65, 7.12], [3.6, 16.88, 7.73], [5.19, 20.04, 8.14], [1.99, 12.78, 8.33], [0.93, 17.86, 8.28], [5.2, 16.11, 8.57], [4.58, 14.23, 9.1], [3.24, 19.38, 9.14], [2.6, 17.46, 9.32], [1.62, 15.76, 9.62], [0.94, 10.4, 10.04], [2.64, 13.67, 10.24], [4.27, 16.82, 10.23], [3.6, 11.44, 10.61], [2.62, 20.11, 10.9], [1.91, 18.25, 11.04], [0.7, 12.9, 11.44], [5.24, 11.05, 11.67], [4.28, 19.7, 11.92], [3.61, 14.4, 12.24], [5.24, 17.54, 12.32], [1.66, 10.39, 12.54], [0.97, 15.43, 12.81], [5.25, 13.72, 13.11], [4.56, 11.86, 13.34], [3.32, 16.9, 13.61], [2.63, 15.04, 13.84], [1.66, 13.33, 14.15], [0.97, 18.37, 14.42], [2.63, 11.19, 14.57], [4.29, 14.38, 14.72], [3.59, 19.42, 15.0], [2.63, 17.7, 15.3], [1.93, 15.85, 15.53], [0.69, 10.51, 15.8], [0.0, 19.03, 16.03], [4.29, 17.32, 16.33], [3.59, 11.98, 16.61], [5.25, 15.17, 16.76], [1.66, 18.37, 16.91], [0.97, 13.03, 17.18], [5.25, 11.32, 17.49], [4.56, 19.84, 17.72], [3.32, 14.5, 17.99], [2.63, 12.65, 18.22], [1.66, 10.93, 18.52], [0.97, 15.97, 18.79], [2.63, 19.16, 18.95], [4.29, 11.98, 19.1], [3.59, 17.02, 19.37], [2.63, 15.3, 19.68], [1.93, 13.45, 19.9], [0.69, 18.49, 20.18], [0.0, 16.63, 20.4], [4.29, 14.92, 20.71], [3.59, 19.97, 20.97], [5.24, 12.81, 21.07], [1.66, 15.98, 21.3], [0.91, 10.66, 21.61], [5.25, 19.29, 21.84], [4.56, 17.45, 22.11], [3.28, 12.12, 22.36], [2.63, 20.66, 22.55], [1.63, 18.97, 22.95], [0.93, 13.65, 23.18], [2.56, 16.81, 23.35], [4.26, 19.97, 23.45], [3.51, 14.69, 23.82], [2.59, 12.93, 24.04], [1.99, 11.03, 24.32], [0.63, 16.21, 24.8], [5.21, 14.32, 24.8], [4.27, 12.55, 25.03], [3.18, 17.22, 25.51], [5.22, 10.5, 25.22], [1.58, 13.47, 25.67], [0.08, 18.93, 26.35], [4.83, 17.03, 26.41], [4.67, 14.84, 26.61], [1.13, 3.71, 50.65], [1.12, 9.72, 50.33], [3.75, 6.77, 50.57], [1.12, 0.92, 49.59], [1.12, 6.52, 49.09], [3.75, 1.84, 48.39], [3.74, 8.71, 48.09], [1.12, 3.74, 47.46], [3.74, 5.78, 47.01], [1.13, 0.96, 46.23], [1.12, 7.87, 46.24], [3.74, 3.01, 45.53], [3.74, 8.54, 44.83], [1.12, 3.68, 44.15], [3.74, 0.22, 44.14], [3.74, 5.74, 43.45], [1.12, 7.8, 42.76], [3.74, 2.95, 42.07], [1.12, 20.24, 42.07], [1.12, 5.0, 41.38], [3.74, 0.15, 40.68], [3.74, 5.66, 39.99], [1.12, 2.21, 39.99], [1.12, 7.72, 39.3], [1.12, 20.17, 38.61], [1.12, 4.93, 37.92], [3.74, 1.48, 37.91], [3.74, 6.99, 37.23], [1.12, 2.14, 36.52], [1.12, 7.65, 35.84], [3.74, 4.19, 35.84], [1.12, 20.09, 35.14], [3.74, 1.4, 34.45], [3.74, 6.92, 33.76], [1.12, 3.46, 33.76], [1.12, 8.98, 33.07], [3.74, 4.13, 32.37], [1.23, 19.68, 31.24], [0.99, 6.21, 31.83], [3.91, 1.18, 30.92], [1.34, 3.4, 30.43], [0.66, 9.39, 28.57], [4.19, 4.82, 29.03], [1.46, 0.9, 28.79], [1.51, 6.43, 28.84], [3.5, 2.4, 27.25], [2.75, 8.83, 26.52], [2.56, 5.12, 26.31], [3.75, 14.09, 50.65], [3.75, 20.1, 50.33], [1.12, 17.15, 50.57], [3.75, 11.3, 49.59], [3.75, 16.89, 49.09], [1.12, 12.21, 48.39], [1.11, 19.08, 48.09], [3.75, 14.12, 47.46], [1.12, 16.16, 47.01], [3.75, 11.34, 46.23], [3.74, 18.25, 46.24], [1.12, 13.39, 45.53], [1.12, 18.92, 44.83], [3.74, 14.05, 44.15], [1.12, 10.59, 44.14], [1.12, 16.11, 43.45], [3.74, 18.18, 42.76], [1.12, 13.32, 42.07], [3.74, 9.86, 42.07], [3.74, 15.38, 41.38], [1.12, 10.53, 40.68], [1.12, 16.04, 39.99], [3.74, 12.58, 39.99], [3.74, 18.1, 39.3], [3.74, 9.79, 38.61], [3.74, 15.31, 37.92], [1.12, 11.85, 37.91], [1.12, 17.36, 37.23], [3.74, 12.51, 36.52], [3.74, 18.03, 35.84], [1.12, 14.57, 35.84], [3.74, 9.71, 35.14], [1.12, 11.78, 34.45], [1.12, 17.3, 33.76], [3.74, 13.84, 33.76], [3.74, 19.35, 33.07], [1.12, 14.5, 32.37], [3.61, 9.23, 31.2], [3.79, 16.51, 32.03], [1.0, 11.54, 30.97], [3.6, 13.84, 30.26], [4.48, 19.85, 28.47], [1.06, 16.09, 29.82], [3.39, 11.2, 28.72], [3.7, 17.07, 29.04], [0.44, 12.93, 27.64], [2.29, 18.94, 26.7], [2.42, 15.29, 26.62]], "relaxed_positions_A": [[0.46, 4.65, 6.95], [0.31, 2.86, 7.72], [4.8, 1.28, 7.12], [3.6, 6.51, 7.73], [5.19, 9.67, 8.14], [1.99, 2.41, 8.33], [0.93, 7.49, 8.28], [5.2, 5.73, 8.57], [4.58, 3.85, 9.1], [3.24, 9.0, 9.14], [2.6, 7.09, 9.32], [1.62, 5.38, 9.62], [0.94, 0.02, 10.04], [2.64, 3.29, 10.24], [4.27, 6.44, 10.23], [3.6, 1.06, 10.61], [2.62, 9.73, 10.9], [1.91, 7.88, 11.04], [0.7, 2.53, 11.44], [5.24, 0.68, 11.67], [4.28, 9.32, 11.92], [3.61, 4.02, 12.24], [5.24, 7.16, 12.32], [1.66, 0.02, 12.54], [0.97, 5.05, 12.81], [5.25, 3.34, 13.11], [4.56, 1.48, 13.34], [3.32, 6.52, 13.61], [2.63, 4.67, 13.84], [1.66, 2.95, 14.15], [0.97, 7.99, 14.42], [2.63, 0.81, 14.57], [4.29, 4.01, 14.72], [3.59, 9.04, 15.0], [2.63, 7.33, 15.3], [1.93, 5.47, 15.53], [0.69, 0.13, 15.8], [0.0, 8.66, 16.03], [4.29, 6.94, 16.33], [3.59, 1.6, 16.61], [5.25, 4.8, 16.76], [1.66, 7.99, 16.91], [0.97, 2.66, 17.18], [5.25, 0.94, 17.49], [4.56, 9.46, 17.72], [3.32, 4.12, 17.99], [2.63, 2.27, 18.22], [1.66, 0.55, 18.52], [0.97, 5.59, 18.79], [2.63, 8.79, 18.95], [4.29, 1.61, 19.1], [3.59, 6.64, 19.37], [2.63, 4.93, 19.68], [1.93, 3.07, 19.9], [0.69, 8.11, 20.18], [0.0, 6.26, 20.4], [4.29, 4.54, 20.71], [3.58, 9.57, 20.96], [0.02, 2.43, 21.13], [1.67, 5.61, 21.29], [0.96, 0.27, 21.54], [5.24, 8.91, 21.85], [4.56, 7.06, 22.1], [3.32, 1.76, 22.32], [2.6, 10.26, 22.54], [1.63, 8.55, 22.9], [0.98, 3.25, 23.18], [2.67, 6.45, 23.42], [4.24, 9.57, 23.44], [3.63, 4.29, 23.8], [2.65, 2.56, 24.02], [2.01, 0.67, 24.25], [0.84, 5.75, 24.78], [0.04, 3.9, 24.85], [4.31, 2.12, 25.07], [3.5, 6.91, 25.57], [0.12, 0.07, 25.32], [1.69, 3.1, 25.64], [0.48, 8.56, 26.19], [5.21, 6.7, 26.37], [4.64, 4.48, 26.57], [0.46, 15.03, 6.95], [0.31, 13.23, 7.72], [4.8, 11.65, 7.12], [3.6, 16.88, 7.73], [5.19, 20.04, 8.14], [1.99, 12.78, 8.33], [0.93, 17.86, 8.28], [5.2, 16.11, 8.57], [4.58, 14.23, 9.1], [3.24, 19.38, 9.14], [2.6, 17.46, 9.32], [1.62, 15.76, 9.62], [0.94, 10.4, 10.04], [2.64, 13.67, 10.24], [4.27, 16.82, 10.23], [3.6, 11.44, 10.61], [2.62, 20.11, 10.9], [1.91, 18.25, 11.04], [0.7, 12.9, 11.44], [5.24, 11.05, 11.67], [4.28, 19.7, 11.92], [3.61, 14.4, 12.24], [5.24, 17.54, 12.32], [1.66, 10.39, 12.54], [0.97, 15.43, 12.81], [5.25, 13.72, 13.11], [4.56, 11.86, 13.34], [3.32, 16.9, 13.61], [2.63, 15.04, 13.84], [1.66, 13.33, 14.15], [0.97, 18.37, 14.42], [2.63, 11.19, 14.57], [4.29, 14.38, 14.72], [3.59, 19.42, 15.0], [2.63, 17.7, 15.3], [1.93, 15.85, 15.53], [0.69, 10.51, 15.8], [0.0, 19.03, 16.03], [4.29, 17.32, 16.33], [3.59, 11.98, 16.61], [5.25, 15.17, 16.76], [1.66, 18.37, 16.91], [0.97, 13.03, 17.18], [5.25, 11.32, 17.49], [4.56, 19.84, 17.72], [3.32, 14.5, 17.99], [2.63, 12.65, 18.22], [1.66, 10.93, 18.52], [0.97, 15.97, 18.79], [2.63, 19.16, 18.95], [4.29, 11.98, 19.1], [3.59, 17.02, 19.37], [2.63, 15.3, 19.68], [1.93, 13.45, 19.9], [0.69, 18.49, 20.18], [0.0, 16.63, 20.4], [4.29, 14.92, 20.71], [3.6, 19.96, 20.95], [5.24, 12.8, 21.12], [1.66, 15.98, 21.28], [0.92, 10.64, 21.54], [5.25, 19.29, 21.85], [4.56, 17.45, 22.09], [3.27, 12.11, 22.3], [2.63, 20.65, 22.53], [1.65, 18.95, 22.91], [0.94, 13.65, 23.13], [2.53, 16.8, 23.39], [4.28, 19.98, 23.43], [3.52, 14.66, 23.75], [2.59, 12.93, 24.0], [1.95, 11.04, 24.24], [0.59, 16.19, 24.71], [5.21, 14.31, 24.75], [4.27, 12.53, 24.95], [3.13, 17.18, 25.51], [5.23, 10.48, 25.3], [1.58, 13.47, 25.61], [0.18, 18.83, 26.18], [4.82, 17.01, 26.35], [4.67, 14.83, 26.54], [1.13, 3.72, 50.7], [1.13, 9.73, 50.38], [3.75, 6.78, 50.62], [1.13, 0.93, 49.64], [1.13, 6.52, 49.15], [3.76, 1.84, 48.44], [3.74, 8.71, 48.14], [1.13, 3.75, 47.51], [3.75, 5.79, 47.06], [1.13, 0.97, 46.28], [1.12, 7.88, 46.29], [3.75, 3.02, 45.59], [3.75, 8.55, 44.88], [1.12, 3.68, 44.2], [3.75, 0.22, 44.2], [3.75, 5.74, 43.51], [1.12, 7.81, 42.81], [3.75, 2.95, 42.12], [1.12, 20.25, 42.12], [1.12, 5.01, 41.44], [3.75, 0.16, 40.73], [3.75, 5.67, 40.05], [1.12, 2.21, 40.04], [1.12, 7.73, 39.35], [1.12, 20.18, 38.66], [1.12, 4.94, 37.97], [3.75, 1.48, 37.97], [3.75, 6.99, 37.28], [1.12, 2.14, 36.58], [1.12, 7.66, 35.89], [3.75, 4.2, 35.89], [1.12, 20.09, 35.2], [3.75, 1.41, 34.51], [3.75, 6.93, 33.82], [1.12, 3.47, 33.81], [1.12, 8.98, 33.13], [3.75, 4.13, 32.42], [1.24, 19.7, 31.3], [1.05, 6.19, 31.94], [3.78, 1.21, 31.09], [1.25, 3.34, 30.36], [0.55, 9.46, 28.62], [3.89, 5.18, 29.53], [1.62, 0.83, 28.65], [1.23, 6.5, 28.85], [4.05, 2.39, 27.48], [2.7, 8.67, 26.74], [2.51, 5.02, 26.46], [3.76, 14.09, 50.7], [3.76, 20.11, 50.38], [1.13, 17.15, 50.62], [3.76, 11.3, 49.64], [3.75, 16.9, 49.15], [1.13, 12.22, 48.44], [1.12, 19.09, 48.14], [3.75, 14.12, 47.51], [1.12, 16.16, 47.06], [3.76, 11.35, 46.28], [3.75, 18.26, 46.29], [1.12, 13.4, 45.59], [1.12, 18.92, 44.88], [3.75, 14.06, 44.2], [1.12, 10.6, 44.2], [1.12, 16.12, 43.51], [3.75, 18.19, 42.81], [1.12, 13.33, 42.12], [3.75, 9.87, 42.12], [3.75, 15.38, 41.44], [1.12, 10.53, 40.73], [1.12, 16.05, 40.05], [3.75, 12.59, 40.04], [3.75, 18.11, 39.35], [3.75, 9.8, 38.66], [3.75, 15.32, 37.97], [1.12, 11.86, 37.97], [1.12, 17.37, 37.28], [3.75, 12.52, 36.58], [3.75, 18.04, 35.89], [1.12, 14.58, 35.89], [3.75, 9.72, 35.2], [1.12, 11.79, 34.51], [1.12, 17.3, 33.82], [3.75, 13.85, 33.81], [3.75, 19.36, 33.13], [1.12, 14.51, 32.42], [3.62, 9.28, 31.27], [3.83, 16.52, 32.07], [1.08, 11.56, 31.07], [3.63, 13.78, 30.33], [4.41, 19.94, 28.69], [1.19, 16.09, 29.92], [3.25, 11.2, 28.63], [3.87, 17.05, 29.0], [0.43, 12.92, 27.67], [2.26, 18.84, 26.89], [2.44, 15.23, 26.7]], "largest_force_eV_per_A": 0.051}, "notes_on_the_results": {"warnings": ["CaSb₂O₆'s bare levels, and so the dipole, are those of its partly filled plane, and may be far from a real surface's. So may the line-up, where the crystals hardly bond.", "In r²SCAN's narrower gaps the two crystals' bands overlap, so charge that passes between them may make the offsets too small.", "The joined cell has rearranged, moving an atom of Na in Na₃Sb by 2.2 Å, and another search could end elsewhere."]}, "run_times": ["structure search with the learned potential PET-MAD and D3 (258 atoms): 832 s on 16 vCPUs (AMD EPYC).", "r²SCAN+rVV10 potentials and edges of a bulk crystal in our DFT code, 2 runs (8 to 9 atoms): 4 to 9 s each on 16 vCPUs (AMD EPYC).", "HSE06 band edges of a bulk crystal in our DFT code, 2 runs (8 to 9 atoms): 10 s each on 16 vCPUs (AMD EPYC).", "r²SCAN+rVV10 relaxation of a slab in our DFT code, 5 runs (96 to 258 atoms): 77 to 2,274 s each on 16 vCPUs (AMD EPYC).", "r²SCAN+rVV10 single point of a slab in our DFT code, 5 runs (96 to 258 atoms): 73 to 617 s each on 16 vCPUs (AMD EPYC)."]}